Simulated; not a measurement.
{"property": "how strain changes a point defect's energies", "host": "wurtzite AlN", "formula": "AlN", "defect": "Hf on a site of Al paired with an interstitial H", "symbol": "Hf_Al–H_i", "method": "Plane-wave PAW DFT, in a supercell of 300 sites with one k-point at Γ, Gaussian smearing of 0.01 eV and no symmetry, at 0 K and without vibrations, dispersion or spin–orbit coupling. Each charge starts from its own lowest site, structure and spin, which a search of many sites, rebonded shapes and random moves had found in r²SCAN and HSE06, without strain and with an older build. HSE06 relaxed the atoms to 0.005 eV/Å without strain, and to 0.01 at each strain of the series. DD-r²SCAN and r²SCAN each moved the atoms again, without strain. Each method has its own lattice and elastic constants, and its cutoff's middle is 510 eV in HSE06, 570 eV in DD-r²SCAN and 570 eV in r²SCAN. DD-r²SCAN is a dielectric-dependent global hybrid on r²SCAN, whose 23.6% of exact exchange is the inverse of r²SCAN's optical permittivity. G₀W₀ gives only the slope of the host's gap, on r²SCAN's orbitals and lattice and among 6×6×2 k-points, and warned that its gap or screening isn't converged. Each relaxed cell was searched for lower electronic states, with an open shell's net spin held. A strained one starts from the unstrained structure and magnetic order, so another form may come lower under strain. Dipoles come from the stress less the perfect supercell's, averaged over the defect's own symmetry. Charged formation energies have Kumagai and Oba's correction, with r²SCAN's static permittivity and its slope in the strain. Their dipoles take the band edge's own slope, in place of the program's estimated offset.", "known_error": "Against measurements, and as a share of their mean size, HSE06 missed the volumes of 12 dopants in Si, Ge, GaAs and diamond by 20% on average, the pressure shifts of 16 levels in Si, Ge, GaAs and InP by 19%, and the traceless dipoles of 6 defects in Si and diamond by 26%, with every clear sign right. Most of those levels' shifts are largely the band's own. No other host was checked, and so no oxide or nitride.", "definitions": "Strain and stress are positive in tension. The conventional cell's a lies along x and its b in the plane of x and y, and tensors are listed as xx, yy, zz, yz, xz and xy. The elastic dipole is minus the formation energy's slope in the strain, with the atoms' chemical potentials fixed. The relaxation volume is that energy's slope in the pressure, where 1 Å³ is 6.24 meV/GPa. It's the crystal's change of volume at a fixed number of sites. An atom's listed neighbours are only its nearest, and may leave out bonds that are over about a tenth longer. A charged defect's values depend on where its electrons go, and have the Fermi level tied to the valence band's top unless they name the conduction band. Where a strain splits either edge, dipoles and slopes take its mean, while the series takes the highest valence state and the lowest conduction one. Under biaxial strain the crystal is a film on the named plane with a free face, and under uniaxial stress a bar along the named direction with free sides, both by linear elasticity. Slopes are for the printed orientation under each equivalent plane or direction. The series takes at each sign the one that lowers the energy most, as if the defect could turn. Each charge is oriented and turned by itself, so the difference of two charges' printed slopes needn't be a level's. The values hold only for the printed form and its copies under the host's symmetry. Any form on an unlike site or along an unlike bond (basal instead of along c, or the reverse) wasn't strained, though it can lie close in energy and have slopes of the other sign.", "notes": ["At the charge +2: In the search this pair lay above its separated parts at every Fermi level, so it isn't bound, and would last only while they can't move."], "host_crystal": {"space_group": "P6_3mc", "a_b_c_Å": {"HSE06": [3.105, 3.105, 4.968], "DD-r²SCAN": [3.094, 3.094, 4.951], "r²SCAN": [3.107, 3.107, 4.979]}, "volume_per_atom_Å3": {"HSE06": 10.37, "DD-r²SCAN": 10.26, "r²SCAN": 10.41}, "bulk_modulus_GPa": {"HSE06": 212, "DD-r²SCAN": 220, "r²SCAN": 210}, "elastic_constants_in_HSE06_GPa": {"C11": 406, "C12": 140, "C13": 110, "C33": 381, "C44": 123, "C66": 133}, "band_gap_eV": {"HSE06": 5.62, "DD-r²SCAN": 6.79, "r²SCAN": 4.91}, "gap_under_pressure_meV_per_GPa": {"HSE06": 43.7, "DD-r²SCAN": 43.8, "r²SCAN": 42.1, "G₀W₀": 47.5}, "dipole_to_add_per_unit_charge_for_the_conduction_band_in_HSE06_eV": [12.2, 12.2, 4.4, 0.0, 0.0, 0.0]}, "states": [{"charge": 2, "net_spin_μB": 0, "structure_in_HSE06": {"point_group_within_0.1_Å": "m", "in_words": "One Hf has 4 N at 2.00 to 2.09 Å, and lies 0.15 Å from a site of Al, which in the perfect crystal has 4 neighbours at a mean 1.89 Å. One H lies between the sites, with 1 N at 1.03 Å. The host's other largest moves are N by 0.32 Å.", "nearest_atoms_Å": ["H 1.29 0.75 -0.43", "Hf -1.29 -0.75 0.43", "N 0.45 0.26 -0.14", "N -3.01 0.16 -0.06", "N -1.37 -2.69 -0.06", "N -1.35 -0.78 2.47"]}, "Bader_charges_and_volumes_in_HSE06": "Hf +2.42 e and 11.3 Å³; H +0.41 e and 1.9 Å³; the perfect host's Al +2.48 e and 3.7 Å³; the perfect host's N -2.48 e and 17.0 Å³", "elastic_dipole_eV": {"HSE06": [8.6, 8.9, 21.1, 0.1, 0.2, -0.3], "DD-r²SCAN": [9.0, 9.3, 21.6, 0.1, 0.2, -0.3], "r²SCAN": [8.6, 9.0, 21.7, 0.1, 0.2, -0.3]}, "relaxation_volume_Å3": {"HSE06": 10.1, "DD-r²SCAN": 10.1, "r²SCAN": 10.4}, "relaxation_volume_with_the_Fermi_level_at_the_conduction_band_Å3": {"HSE06": 24.1, "DD-r²SCAN": 24.1, "r²SCAN": 23.9}, "slopes_of_the_formation_energy": {"meV_per_%_of_biaxial_strain": {"(0 0 1)": {"HSE06": -53, "DD-r²SCAN": -62, "r²SCAN": -56}}, "meV_per_%_of_strain_under_uniaxial_stress": {"[1 0 0], [1 1 0]": {"HSE06": -16, "DD-r²SCAN": -20, "r²SCAN": -18}, "[0 1 0]": {"HSE06": -24, "DD-r²SCAN": -26, "r²SCAN": -25}}}}, {"charge": 0, "net_spin_μB": 0, "structure_in_HSE06": {"point_group_within_0.1_Å": "m", "in_words": "One Hf has 1 H at 1.85 Å and 4 N at 2.04 to 2.10 Å, and lies on a site of Al, which in the perfect crystal has 4 neighbours at a mean 1.89 Å. One H lies between the sites, with 2 Al at 1.81 Å and 1 Hf at 1.85 Å.", "nearest_atoms_Å": ["Hf -0.75 -0.43 -0.34", "H 0.75 0.43 0.34", "Al 2.25 -0.41 -0.24", "Al 0.77 2.15 -0.24", "N -0.88 1.50 -0.97", "N 0.86 -1.51 -0.97", "N -0.85 -0.49 1.74", "N -2.50 -1.45 -0.89"]}, "Bader_charges_and_volumes_in_HSE06": "Hf +2.38 e and 10.8 Å³; H -0.73 e and 5.2 Å³", "elastic_dipole_eV": {"HSE06": [15.9, 14.3, 13.3, 0.3, 0.6, 1.4], "DD-r²SCAN": [16.5, 14.8, 13.9, 0.3, 0.6, 1.5], "r²SCAN": [15.5, 13.9, 13.5, 0.3, 0.6, 1.4]}, "relaxation_volume_Å3": {"HSE06": 10.9, "DD-r²SCAN": 10.9, "r²SCAN": 10.9}, "slopes_of_the_formation_energy": {"meV_per_%_of_biaxial_strain": {"(0 0 1)": {"HSE06": -225, "DD-r²SCAN": -235, "r²SCAN": -220}}, "meV_per_%_of_strain_under_uniaxial_stress": {"[1 0 0], [1 1 0]": {"HSE06": -90, "DD-r²SCAN": -94, "r²SCAN": -89}, "[0 1 0]": {"HSE06": -59, "DD-r²SCAN": -62, "r²SCAN": -57}}}}, {"charge": -1, "net_spin_μB": 1, "structure_in_HSE06": {"point_group_within_0.04_Å": "1", "in_words": "One Hf has 1 H at 1.87 Å and 4 N at 2.03 to 2.15 Å, and lies 0.15 Å from a site of Al, which in the perfect crystal has 4 neighbours at a mean 1.89 Å. One H lies between the sites, with 2 Al at 1.80 to 1.81 Å and 1 Hf at 1.87 Å. The largest moments, in μB, are 0.33 on Hf.", "nearest_atoms_Å": ["H 0.73 0.49 0.32", "Hf -0.73 -0.49 -0.32", "Al 0.72 2.20 -0.26", "Al 2.23 -0.33 -0.26", "N 0.91 -1.43 -1.04", "N -0.85 -0.39 1.79", "N -2.58 -1.32 -0.98", "N -0.92 1.55 -0.97"]}, "Bader_charges_and_volumes_in_HSE06": "Hf +2.02 e and 12.5 Å³; H -0.74 e and 5.2 Å³", "elastic_dipole_eV": {"HSE06": [20.5, 19.2, 13.6, -0.3, 1.3, -0.1], "DD-r²SCAN": [21.2, 19.7, 14.4, -0.3, 1.3, -0.1], "r²SCAN": [20.0, 18.7, 13.7, -0.3, 1.3, -0.1]}, "relaxation_volume_Å3": {"HSE06": 13.2, "DD-r²SCAN": 13.2, "r²SCAN": 13.1}, "relaxation_volume_with_the_Fermi_level_at_the_conduction_band_Å3": {"HSE06": 6.2, "DD-r²SCAN": 6.2, "r²SCAN": 6.4}, "slopes_of_the_formation_energy": {"meV_per_%_of_biaxial_strain": {"(0 0 1)": {"HSE06": -319, "DD-r²SCAN": -327, "r²SCAN": -311}}, "meV_per_%_of_strain_under_uniaxial_stress": {"[1 0 0]": {"HSE06": -121, "DD-r²SCAN": -126, "r²SCAN": -119}, "[1 1 0]": {"HSE06": -107, "DD-r²SCAN": -110, "r²SCAN": -106}, "[0 1 0]": {"HSE06": -110, "DD-r²SCAN": -114, "r²SCAN": -108}}}}], "levels": [{"transition": "(+2/0)", "above_the_valence_band_eV": {"HSE06": 2.38, "DD-r²SCAN": 2.85, "r²SCAN": 1.77}, "growth_of_its_distance_from_the_valence_band_meV_per_GPa": {"HSE06": 2, "DD-r²SCAN": 3, "r²SCAN": 1}, "growth_of_its_distance_from_the_conduction_band_meV_per_GPa": {"HSE06": 41, "DD-r²SCAN": 41, "r²SCAN": 41}}, {"transition": "(0/-1)", "above_the_valence_band_eV": {"HSE06": 5.43, "DD-r²SCAN": 5.97, "r²SCAN": 4.81}, "growth_of_its_distance_from_the_valence_band_meV_per_GPa": {"HSE06": 14, "DD-r²SCAN": 14, "r²SCAN": 14}, "growth_of_its_distance_from_the_conduction_band_meV_per_GPa": {"HSE06": 29, "DD-r²SCAN": 30, "r²SCAN": 28}}], "agreement_of_the_methods": "Each of the defect's volumes and slopes has 3 methods. Of the 18 that aren't close to zero, they agree on every sign, and their range is a median 5% of the largest size. They agree on the order of the charges' volumes.", "series_in_HSE06": {"hydrostatic_pressure": {"volume_change_%": [-1.5, 0.0, 1.5], "pressure_GPa": [3.27, 0.0, -3.08], "band_gap_eV": [5.761, 5.623, 5.485], "charge_+2": {"change_in_formation_energy_meV": [203, 0, -197], "the_same_at_the_conduction_band_meV": [480, 0, -472], "mean_distance_from_Hf_to_its_4_nearest_N_Å": [2.027, 2.034, 2.04], "mean_distance_from_H_to_its_1_nearest_N_Å": [1.026, 1.026, 1.026]}, "charge_0": {"change_in_formation_energy_meV": [220, 0, -213], "mean_distance_from_Hf_to_its_1_nearest_H_Å": [1.85, 1.855, 1.86], "mean_distance_from_H_to_its_2_nearest_Al_Å": [1.809, 1.815, 1.822]}, "charge_-1": {"change_in_formation_energy_meV": [265, 0, -259], "mean_distance_from_Hf_to_its_1_nearest_H_Å": [1.862, 1.866, 1.871], "mean_distance_from_H_to_its_2_nearest_Al_Å": [1.799, 1.807, 1.814]}, "(+2/0)_above_the_valence_band_eV": [2.389, 2.381, 2.373], "(0/-1)_above_the_valence_band_eV": [5.472, 5.427, 5.381]}, "biaxial_strain_on_(0 0 1)": {"strain_%": [-2.0, -1.0, 0.0, 1.0, 2.0], "stress_GPa": [-10.51, -5.05, 0.0, 4.65, 8.92], "volume_change_per_unit_strain": 1.42, "band_gap_eV": [6.014, 5.84, 5.623, 5.405, 5.189], "rise_of_the_valence_top_beyond_its_mean_slope_meV": [28, -2, 0, -4, -15], "charge_+2": {"change_in_formation_energy_meV": [146, 44, 0, -64, -147], "the_same_at_the_conduction_band_meV": [929, 479, 0, -500, -1015], "mean_distance_from_Hf_to_its_4_nearest_N_Å": [2.016, 2.025, 2.034, 2.043, 2.052], "mean_distance_from_H_to_its_1_nearest_N_Å": [1.027, 1.026, 1.026, 1.026, 1.026]}, "charge_0": {"change_in_formation_energy_meV": [438, 222, 0, -226, -455], "mean_distance_from_Hf_to_its_1_nearest_H_Å": [1.845, 1.85, 1.855, 1.861, 1.865], "mean_distance_from_H_to_its_2_nearest_Al_Å": [1.778, 1.797, 1.815, 1.834, 1.854]}, "charge_-1": {"change_in_formation_energy_meV": [583, 315, 0, -321, -646], "mean_distance_from_Hf_to_its_1_nearest_H_Å": [1.852, 1.859, 1.866, 1.873, 1.879], "mean_distance_from_H_to_its_2_nearest_Al_Å": [1.772, 1.789, 1.807, 1.824, 1.841]}, "(+2/0)_above_the_valence_band_eV": [2.527, 2.47, 2.381, 2.3, 2.227], "(0/-1)_above_the_valence_band_eV": [5.572, 5.52, 5.427, 5.333, 5.237], "notes": ["At +2%, (0/-1) lies in the conduction band, so the charge -1 isn't stable in the gap there, though the supercell holds it."]}, "uniaxial_stress_along_[1 0 0]_unless_another_is_named": {"strain_%": [-1.0, 0.0, 1.0], "stress_GPa": [-3.53, 0.0, 3.35], "volume_change_per_unit_strain": 0.51, "band_gap_eV": [5.698, 5.623, 5.544], "charge_+2": {"direction": ["[1 0 0]", null, "[0 1 0]"], "change_in_formation_energy_meV": [13, 0, -27], "the_same_at_the_conduction_band_meV": [164, 0, -185], "mean_distance_from_Hf_to_its_4_nearest_N_Å": [2.03, 2.034, 2.036], "mean_distance_from_H_to_its_1_nearest_N_Å": [1.026, 1.026, 1.026]}, "charge_0": {"direction": ["[0 1 0]", null, "[1 0 0]"], "change_in_formation_energy_meV": [59, 0, -91], "mean_distance_from_Hf_to_its_1_nearest_H_Å": [1.857, 1.855, 1.859], "mean_distance_from_H_to_its_2_nearest_Al_Å": [1.805, 1.815, 1.821]}, "charge_-1": {"direction": ["[1 1 0]", null, "[1 0 0]"], "change_in_formation_energy_meV": [106, 0, -122], "mean_distance_from_Hf_to_its_1_nearest_H_Å": [1.861, 1.866, 1.869], "mean_distance_from_H_to_its_2_nearest_Al_Å": [1.803, 1.807, 1.812]}, "(+2/0)_above_the_valence_band_eV": [2.404, 2.381, 2.349], "(0/-1)_above_the_valence_band_eV": [5.475, 5.427, 5.397]}}, "run_times": ["HSE06 relaxation and search for lower states of the perfect supercell, in the DFT code (300 atoms): 30 s on one H100.", "HSE06 relaxation and search for lower states, in the DFT code, 3 runs (301 atoms): 35 to 44 s each on one H100.", "HSE06 relaxations and searches for lower states under strain of the perfect supercell, in the DFT code, 5 runs (300 atoms): 50 to 97 s each on one H200.", "HSE06 relaxations and searches for lower states under strain, in the DFT code, 3 runs (301 atoms): 213 to 415 s each on one H100.", "DD-r²SCAN relaxation and search for lower states of the perfect supercell, in the DFT code (300 atoms): 43 s on one H200.", "DD-r²SCAN relaxation and search for lower states, in the DFT code, 3 runs (301 atoms): 45 to 51 s each on one H100.", "r²SCAN relaxation and search for lower states of the perfect supercell, in the DFT code (300 atoms): 66 s on 16 vCPUs (AMD EPYC).", "r²SCAN relaxation and search for lower states, in the DFT code, 3 runs (301 atoms): 191 to 281 s each on 16 vCPUs (AMD EPYC 9755, Intel Xeon)."]}